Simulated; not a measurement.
{"title": "Diffusion of Sn through V₂AlC, as an interstitial", "series": ["Guests in V₂AlC, between the sites", "Sn in conducting carbides, between the sites"], "method": "Plane-wave PAW DFT in our DFT code, in a neutral periodic cell of the ideal crystal, of fixed size, at 0 K, with no zero-point energy or spin–orbit coupling. The learned potential PET-OMat-S 1.0 proposed starting structures, and gives none of the values. r²SCAN relaxed them with quicker settings: a 2×2×2 k-mesh, a smearing of 0.2 eV, coarser grids, larger cores for a host's late metals, and plane waves that fade out around 390 eV. r²SCAN's energies are single points at those structures, on a 6×6×5 mesh (interpolated from a coarser one) with that cutoff at 390 eV and a search for lower electronic and magnetic states, and are extrapolated from a smearing of 0.1 eV to none. PBEsol, RPBE and optB86b-vdW gave single points on the coarse mesh, with spin only where r²SCAN has moments and with those structures stretched to each one's own lattice, and take r²SCAN's correction for the mesh.", "search": "The potential found 30 forms and tried 107 paths between them. r²SCAN then made 28 relaxations, screened the saddles that could matter by single points, and made 20 climbing-image elastic bands, from bent starts. No saddle's vibrations were calculated. The search lets the guest push out a host atom that stays near, but adds no other defect to the ideal crystal. This is diffusion through the perfect lattice, while in a real film grain boundaries are often much faster.", "definitions": "The migration barrier is the highest saddle of the lowest path found on which the guest can travel without end, over the defect's lowest form. The highest saddle over the guest's own element is the solution energy plus the barrier. The guest comes from white (β) Sn. The host's formation energy takes its carbon from diamond. A relaxation volume is by how much the defect would swell the crystal at a fixed shape (which the bulk modulus also assumes), and directions are on the conventional cell's three axes.", "known_errors": "Interstitials' barriers in compounds haven't been checked against measurements. In tests, a final mesh 1.6 times as dense moved 9 barriers by 0.01 eV on average (0.4% of their size, and 0.03 eV at most), and 21 vacancies' formation energies by 0.03 eV on average (1.4% of their size, and 0.13 eV at most). Cells of twice the size moved 14 barriers by 0.09 eV on average (3.0% of their size, and 0.39 eV at most), and 12 vacancies' formation energies by 0.07 eV on average (2.3% of their size, and 0.29 eV at most). VASP in our DFT code's place moved 7 barriers by 0.01 eV on average (0.3% of their size, and 0.02 eV at most), and 4 vacancies' formation energies by 0.01 eV on average (0.3% of their size, and 0.02 eV at most). The search can miss a lower path or form. Of 53 routes that a test searched again, twice as hard and with other potentials, 4 ended with a saddle or a resting form over 0.1 eV lower, and 2 with one that much higher, by up to 23% of the barrier. ", "host": {"name": "V₂AlC", "structure": "layered MAX phase", "space_group": "P6_3/mmc (194)", "r²SCAN lattice constants, Å": [2.886, 2.886, 13.119], "r²SCAN bulk modulus, GPa": 185, "supercell": "128 sites, at least 11.54 Å from their images", "formation energy, eV per atom": {"r²SCAN": -0.62, "PBEsol": -0.58, "RPBE": -0.56, "optB86b-vdW": -0.57}}, "values": {"migration barrier, eV": {"r²SCAN": 1.37, "PBEsol": 1.35, "RPBE": 1.31, "optB86b-vdW": 1.33}, "solution energy, eV": {"r²SCAN": 4.25, "PBEsol": 4.06, "RPBE": 4.03, "optB86b-vdW": 3.96}, "highest saddle over the guest's own element, eV": {"r²SCAN": 5.62, "PBEsol": 5.41, "RPBE": 5.33, "optB86b-vdW": 5.29}, "directions": "That barrier is for travel within the (0 0 1) plane or any equivalent.", "migration barrier in all three dimensions (an upper bound), eV": {"r²SCAN": 8.07, "PBEsol": 8.0, "RPBE": 7.55, "optB86b-vdW": 7.8}, "agreement": "r²SCAN, PBEsol, RPBE and optB86b-vdW put the migration barrier from 1.31 to 1.37 eV, a spread of 4% of r²SCAN's value."}, "rates": {"about": "Each is log₁₀ of a rate in s⁻¹, as ν exp(−E/kT) with that functional's energy. ν is 2 THz, the frequency in a sine-shaped well of the limiting hop's r²SCAN height, length and mass. That leaves out the entropy and the number of equivalent hops, which can add two or more decades, and an error of 0.1 eV is 0.75 decades at 400 °C.", "one interstitial's passages over the highest saddle": {"100 °C": {"r²SCAN": -6.2, "PBEsol": -5.9, "RPBE": -5.3, "optB86b-vdW": -5.6}, "400 °C": {"r²SCAN": 2.0, "PBEsol": 2.2, "RPBE": 2.5, "optB86b-vdW": 2.4}, "800 °C": {"r²SCAN": 5.9, "PBEsol": 6.0, "RPBE": 6.2, "optB86b-vdW": 6.1}}}, "the lowest form, in r²SCAN": {"form": "The guest is on a site of Al, 0.02 Å from its centre. An atom of Al (3.2 Å from the guest) lies off the sites, 2.26 Å from an atom of Al.", "guest's nearest atoms' distances, Å": {"V": [2.72, 2.72, 2.76, 2.76, 2.76, 2.76], "Al": [2.94, 2.94, 2.99, 2.99, 3.18, 3.19, 3.23]}, "guest's moment, μB": 0.0, "relaxation volume, Å³": 21.3, "atoms around the guest (x y z from it, Å)": "V 0.00 -1.67 -2.15; V 0.00 -1.67 2.15; V 1.46 0.86 2.18; V 1.47 0.86 -2.18; V -1.47 0.86 -2.17; V -1.47 0.86 2.17; Al 1.46 2.55 0.00; Al -1.46 2.55 0.00; Al 2.99 0.05 0.00; Al -2.99 0.06 0.00; Al -2.10 -2.39 0.00; Al 2.10 -2.40 0.00; Al 0.00 -3.23 0.00"}, "the highest saddle, in r²SCAN": {"on a hop in which": "an atom of Al moves 3.07 Å, an atom of Al moves 3.06 Å, the guest moves 2.84 Å, an atom of Al moves 1.65 Å and an atom of Al moves 1.63 Å", "guest's nearest atoms' distances, Å": {"Al": [2.44, 2.44, 2.61, 2.8], "V": [2.56, 2.56, 2.91, 2.91, 2.91, 2.91]}, "guest's moment, μB": 0.0, "relaxation volume, Å³": 24.2, "atoms around the guest (x y z from it, Å)": "Al 1.08 2.18 0.00; Al -1.36 -2.02 0.00; V 1.02 -0.59 2.27; V 1.02 -0.59 -2.27; Al -2.26 1.30 0.00; Al 2.43 -1.40 0.00; V -1.92 -0.54 2.12; V -1.92 -0.54 -2.12; V -0.49 1.93 -2.12; V -0.49 1.93 2.12; C -0.47 0.27 -3.29; C -0.47 0.27 3.29"}, "path": {"about": "Energies here are r²SCAN's with the quicker settings, over form A, which is the lowest with the final ones. These hops can be repeated without end, and each round advances the guest by 2.5 Å along [2 1 0] on average.", "forms": {"A": {"energy, eV": 0.0, "form": "The guest is on a site of Al, 0.02 Å from its centre. An atom of Al (3.2 Å from the guest) lies off the sites, 2.26 Å from an atom of Al."}}, "hops": [{"from": "A", "to": "A", "in which": "an atom of Al moves 2.03 Å, an atom of Al moves 1.58 Å and an atom of Al moves 1.54 Å", "top, eV": 0.75}, {"from": "A", "to": "A", "in which": "an atom of Al moves 3.07 Å, an atom of Al moves 3.06 Å, the guest moves 2.84 Å, an atom of Al moves 1.65 Å and an atom of Al moves 1.63 Å", "top, eV": 1.38}]}, "run_times": ["r²SCAN relaxation of the perfect supercell, in our DFT code (128 atoms): 65 s on 16 vCPUs (AMD EPYC).", "r²SCAN single points at the full cutoff, on the fine mesh with a search for lower electronic states, and on the coarse mesh, in our DFT code (128 atoms): 1,558 s on 16 vCPUs (AMD EPYC).", "single points in PBEsol, RPBE, optB86b-vdW, in our DFT code (128 atoms): 207 s on 8 vCPUs (AMD EPYC).", "relaxations of a reference crystal or molecule in each functional, in our DFT code, 10 runs (1 to 8 atoms): 4 to 51 s each on 8 vCPUs (AMD EPYC, Intel Xeon).", "a search for forms and paths with the learned potential PET-OMat-S 1.0, which only proposes structures (129 atoms): 2,666 s on 8 vCPUs (AMD EPYC).", "a stretch of the search for the lowest path, which is many r²SCAN relaxations and elastic bands, in our DFT code (129 atoms): 545 s on one H100.", "r²SCAN single points at the full cutoff, on the fine mesh with a search for lower electronic states, and on the coarse mesh, in our DFT code, 5 runs (129 atoms): 46 to 57 s each on one H100.", "single points in PBEsol, RPBE, optB86b-vdW, in our DFT code (129 atoms): 62 s on one H100."]}